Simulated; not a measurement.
{"material": "P2/c YTaO₄(001) on I-42m Cu₂CdSnTe₄(101)", "family": "junctions of semiconductors and insulators", "design": {"substrate": "Cu2CdSnTe4", "film": "YTaO4", "fit": 1}, "method": "One abrupt interface between two stoichiometric slabs in vacuum, at 0 K, with the film strained to the substrate. Indices are on the axes of each space group's standard setting. Each crystal was relaxed beforehand in r²SCAN+rVV10 in VASP. The learned potential PET-MAD ranked its faces and endings, and with D3 chose the arrangement, and but for magnetic metals and some other magnets set the film's thinning and inner displacements and each slab's far face, which DFT holds as they are. r²SCAN+rVV10 in our DFT code (PAW, 480 eV, dipole correction) relaxed up to 6 Å on each side of the interface, and the same atoms of each slab alone, for up to three pairs of endings. The values are those of the pair with the highest work of separation less the cost of its two cuts, which is the potential's less what the bare slabs gain in DFT. Band edges are those of the unstrained bulk crystals in HSE06, plus any spin–orbit shift from r²SCAN in VASP, lined up by the atoms' potentials in each slab's middle, and followed to the interface along any field there.", "check_against_measurements": {"summary": "The valence offsets were compared with published measurements on 103 pairs, whatever face was measured, and the conduction offsets on 40, many of them derived from measured gaps. They were 0.91 and 0.93 eV off (root mean square). Half of the valence offsets were within 0.38 eV, but 19 missed by over 1 eV, and the worst by 3.9 eV. Sorted afterwards, those with a face that is said to be made neutral by a partly filled plane, or with a warning of a field, did no better than predicting no change, and those with a gap of over 6 eV were about 1.2 eV off. The work and the dipole are unchecked. About a fifth of the library was added after this comparison: most of its magnets, ordered alloys and semimetals, every crystal of over 24 atoms, and those with Pr, Nd or a noble gas.", "properties": {"valence offset": {"bar": "missed, with a mean error in a change of 0.92 eV, against a bar of 0.35 and 1.76 for predicting no change", "least_change_taken_as_resolved": "0.95 eV"}, "conduction offset": {"bar": "missed, with a mean error in a change of 0.70 eV, against a bar of 0.35 and 1.42 for predicting no change", "least_change_taken_as_resolved": "0.95 eV"}}}, "known_limit": "Our DFT code often warns that a k-mesh, which is shifted off Γ, lacks the crystal's symmetry. For 107 bulk crystals with that warning, the HSE06 gaps were within 0.1 eV of VASP's. Its effect on the slabs is untested.", "warnings": ["Spin–orbit coupling may close or invert Cu₂CdSnTe₄'s gap, which these edges don't allow for, so they may be out by a few tenths of an eV.", "Nothing tests how far the two crystals would react in time, or whether this interface could be grown. Other faces, endings or oxygen contents can give very different values."], "caution": "Some of these results are doubtful; see the notes after them.", "substrate": {"formula": "Cu2CdSnTe4", "space_group": "I-42m", "lattice_lengths_A": [6.214, 6.214, 12.35], "face": "(101)", "cells_in_the_ending": 1, "outer_planes_before_relaxing": "Cu, Te at 0.8 Å, Cd at 1.4 Å, Te at 2.0 Å", "on_the_relaxed_bare_face": "each element's outermost atom lies at a depth of 0.0 Å for Te, 0.9 Å for Cu, 1.5 Å for Cd and 3.9 Å for Sn", "hse06_gap_eV": 0.51, "r2scan_rvv10_gap_without_spin_orbit_coupling_eV": 0.17, "spin_orbit_coupling_included": true, "bare_ionisation_energy_eV": 5.19, "bare_electron_affinity_eV": 4.68}, "film": {"formula": "YTaO4", "space_group": "P2/c", "lattice_lengths_A": [5.108, 5.432, 5.293], "face": "(001)", "cells_in_the_ending": 1, "outer_planes_before_relaxing": "O, O at 0.5 Å, YTa at 1.3 Å, O at 2.1 Å (the cut goes through a plane of O₂, and leaves it partly filled, with O)", "on_the_relaxed_bare_face": "each element's outermost atom lies at a depth of 0.0 Å for O, 1.1 Å for Ta and 1.1 Å for Y", "note": "The lattice lengths are the unstrained crystal's, and the bare levels the strained film's.", "hse06_gap_eV": 5.63, "r2scan_rvv10_gap_without_spin_orbit_coupling_eV": 4.56, "spin_orbit_coupling_included": true, "bare_ionisation_energy_eV": 8.63, "bare_electron_affinity_eV": 3.0}, "fit": "3 cells of YTaO₄(001) on 2 of Cu₂CdSnTe₄(101), with [1-10] along [11-1], in 85.9 Å² and 190 atoms; the film is strained by +4.3% and −1.1% in the plane and −0.6% along its normal", "values": {"valence_offset_eV": -3.73, "conduction_offset_eV": 1.39, "work_of_separation_J_per_m2": 0.64, "shortest_distance_across_A": 1.95, "interface_dipole_eV": -0.29, "alignment": "straddling (type I), with the lower conduction edge in Cu₂CdSnTe₄ and the higher valence edge in Cu₂CdSnTe₄"}, "standard_errors": {}, "definitions": {"valence_offset_eV": "The film's valence edge less the substrate's.", "conduction_offset_eV": "The film's conduction edge less the substrate's.", "work_of_separation_J_per_m2": "The energy to part the interface into two relaxed slabs, with the film still strained.", "shortest_distance_across_A": "The shortest distance between an atom of the substrate and one of the film.", "interface_dipole_eV": "How far joining raises the film's levels against the substrate's, from where a common vacuum level puts them."}, "search": ["the learned potential PET-MAD, with D3's dispersion, relaxed 32 placings of 2 pairs of endings, and has a work of separation of 0.64 J/m² for this one", "Cu₂CdSnTe₄ ends, before relaxing and in one cell of its face, in Cu, Te at 0.8 Å, Cd at 1.4 Å, Te at 2.0 Å", "YTaO₄ ends, before relaxing and in one cell of its face, in O, O at 0.5 Å, YTa at 1.3 Å, O at 2.1 Å (the cut goes through a plane of O₂, and leaves it partly filled, with O)"], "other_endings": ["in the same DFT with Cu₂CdSnTe₄ ending in Te, Sn at 0.6 Å, Te at 1.2 Å, Cu at 2.0 Å, which ranks 0.11 J/m² behind: valence offset −4.10 eV, conduction offset +1.02 eV, dipole −0.72 eV and work of separation 0.52 J/m², with a bare ionisation energy of 5.25 eV for Cu₂CdSnTe₄ and O–Sn nearest across (its joined cell's furthest atom, of Te, moved 1.81 Å; less sure, for a rearranged joined cell and a rearranged bare slab)"], "bonding": "shortest distance across 1.95 Å (O–Cu, the film's atom first); contacts within 1.17 times their covalent radii and 0.7 Å of both atoms' shortest: O–Cu 2.3 per nm² at 1.95–2.03 Å, O–Cd 2.3 per nm² at 2.27–2.28 Å, Y–Te 2.3 per nm² at 3.01–3.08 Å", "structure": {"cell_A": [[-3.107, 6.913, 0.0], [-9.32, -6.913, 0.0], [0.0, 0.0, 53.76]], "symbols": "Te Sn Te Cu Te Cd Te Cu Te Sn Te Cu Te Cd Te Cu Te Sn Te Cu Te Cd Te Cu Te Sn Te Cu Te Cd Te Cu Te Sn Te Cu Te Cd Te Cu Te Sn Te Cu Te Cd Te Cu Te Sn Te Cu Te Cd Te Cu Te Sn Te Cu Te Cd Te Cu O O Y Ta O O O O Y Ta O O O O Y Ta O O O O Y Ta O O O O Y Ta O O O O Y Ta O O O O Y Ta O O O O Y Ta O O O O Y Ta O O O O Y Ta O O O O Y Ta O O O O Y Ta O O O O Y Ta O O O O Y Ta O O O O Y Ta O O O O Y Ta O O O O Y Ta O O O O Y Ta O O O O Y Ta O O O O Y Ta O O O O Y Ta O O", "substrate_atoms": 64, "positions_from_the_learned_potential_A": [[-1.74, 1.6, 6.86], [-2.7, 3.86, 7.93], [-10.71, -0.63, 7.69], [-9.25, -5.8, 8.69], [-4.78, 3.14, 9.59], [-9.38, -1.4, 10.09], [-1.5, 0.78, 10.73], [-3.1, 2.67, 11.51], [-10.89, -2.33, 12.33], [-3.11, 6.84, 12.92], [-4.67, 2.19, 13.51], [-9.32, -2.83, 14.31], [-7.75, -0.94, 15.08], [-3.11, 1.33, 15.69], [-10.86, -3.31, 16.3], [-3.11, 5.48, 17.08], [-4.67, 0.46, 17.88], [-9.32, -4.19, 18.47], [-7.78, -1.93, 19.06], [-9.32, -0.03, 19.86], [-1.54, 1.85, 20.63], [-3.11, 4.12, 21.24], [-10.86, -0.52, 21.86], [-9.32, -5.55, 22.63], [-4.67, 3.26, 23.41], [-9.26, -1.3, 24.03], [-1.49, 0.72, 24.71], [-2.95, 2.75, 25.25], [-10.61, -2.43, 26.18], [-6.03, 0.65, 26.76], [-4.47, 2.87, 27.32], [-8.56, -3.11, 27.45], [-7.95, 1.6, 6.86], [-5.81, -3.06, 7.93], [-4.5, -0.63, 7.69], [-6.15, 1.11, 8.69], [-7.89, -3.77, 9.59], [-3.17, -1.4, 10.09], [-7.71, 0.78, 10.73], [-6.2, -4.24, 11.51], [-4.67, -2.33, 12.33], [-6.21, -0.07, 12.92], [-7.78, -4.72, 13.51], [-6.21, 4.09, 14.31], [-1.54, -0.94, 15.08], [-9.32, 1.33, 15.69], [-4.65, -3.31, 16.3], [-6.21, -1.43, 17.08], [-10.89, 0.46, 17.88], [-6.21, 2.72, 18.47], [-4.67, 4.98, 19.06], [-3.11, -0.03, 19.86], [-7.75, 1.85, 20.63], [-6.21, -2.79, 21.24], [-4.65, -0.52, 21.86], [-6.21, 1.36, 22.63], [-7.84, -3.6, 23.35], [-3.15, -1.41, 24.04], [-7.8, 1.03, 24.59], [-6.39, -4.06, 25.4], [-5.06, -1.94, 26.04], [-3.12, 6.55, 26.92], [-7.43, -5.32, 27.36], [-6.72, 3.78, 27.65], [-6.89, -0.79, 46.9], [-7.88, 3.04, 46.7], [-4.85, 0.09, 45.76], [-6.32, 3.55, 45.86], [-8.9, 0.61, 45.1], [-5.98, 1.99, 44.72], [-6.47, -0.63, 44.31], [-3.62, 0.84, 44.02], [-7.67, 1.15, 43.23], [-4.24, 2.43, 43.19], [-4.71, -1.66, 42.4], [-5.46, 1.5, 41.93], [-7.25, -0.67, 41.85], [-7.95, 2.46, 41.38], [-5.0, -0.33, 40.58], [-6.36, 3.02, 40.59], [-3.9, -2.31, 39.81], [-6.26, 1.55, 39.27], [-4.61, 3.37, 39.3], [-3.86, 0.32, 38.76], [-7.94, 0.64, 37.99], [-4.51, 1.9, 37.98], [-2.92, 2.45, 37.18], [-5.66, 0.97, 36.65], [-5.46, 3.4, 36.7], [-8.2, 1.92, 36.16], [-5.25, -0.87, 35.35], [-6.61, 2.48, 35.37], [-4.14, -2.86, 34.58], [-6.44, 0.99, 34.08], [-4.86, 2.85, 33.96], [-4.06, -0.24, 33.48], [-8.13, 0.17, 32.87], [-4.71, 1.33, 32.71], [-3.09, 1.87, 31.91], [-5.97, 0.42, 31.53], [-5.54, 2.85, 31.2], [-8.48, 1.36, 30.95], [-5.59, -1.47, 30.08], [-6.89, 1.9, 30.13], [-7.65, 3.42, 29.33], [-6.43, 0.48, 28.98], [-4.82, 3.82, 46.9], [-2.7, 0.74, 46.7], [-2.78, 4.7, 45.76], [-1.14, 1.24, 45.86], [-3.72, -1.7, 45.1], [-0.8, -0.32, 44.72], [-4.4, 3.98, 44.31], [-10.87, -1.46, 44.02], [-2.49, -1.15, 43.23], [-11.49, 0.12, 43.19], [-2.64, 2.95, 42.4], [-3.39, 6.11, 41.93], [-5.17, 3.94, 41.85], [-2.77, 0.16, 41.38], [-2.93, 4.28, 40.58], [-1.18, 0.71, 40.59], [-1.83, 2.3, 39.81], [-1.08, -0.76, 39.27], [-8.75, -5.85, 39.3], [-11.11, -1.99, 38.76], [-2.76, -1.67, 37.99], [-11.76, -0.41, 37.98], [-10.17, 0.15, 37.18], [-3.59, 5.58, 36.65], [-9.6, -5.82, 36.7], [-3.02, -0.38, 36.16], [-3.17, 3.74, 35.35], [-1.43, 0.17, 35.37], [-2.07, 1.75, 34.58], [-4.43, 5.61, 34.05], [-9.0, -6.38, 34.02], [-2.04, 4.35, 33.49], [-6.1, 4.69, 32.68], [-2.71, 5.93, 32.76], [-10.38, -0.46, 32.01], [-3.94, 5.05, 31.52], [-0.36, 0.62, 31.33], [-3.36, -1.02, 30.68], [-3.28, 3.26, 30.15], [-1.74, -0.17, 30.14], [-2.32, 1.34, 29.33], [-3.91, 5.79, 28.87], [-8.97, -5.39, 46.9], [-9.95, -1.56, 46.7], [-6.92, -4.52, 45.76], [-8.39, -1.06, 45.86], [-1.65, 2.91, 45.1], [-8.05, -2.62, 44.72], [-8.54, -5.24, 44.31], [-5.69, -3.77, 44.02], [-9.74, -3.46, 43.23], [-6.31, -2.18, 43.19], [-9.88, 0.64, 42.4], [-7.54, -3.11, 41.93], [-9.32, -5.28, 41.85], [-10.02, -2.15, 41.38], [-7.07, -4.94, 40.58], [-8.43, -1.59, 40.59], [-9.08, -0.01, 39.81], [-8.33, -3.06, 39.27], [-6.68, -1.24, 39.3], [-5.93, -4.29, 38.76], [-10.01, -3.97, 37.99], [-6.58, -2.71, 37.98], [-4.99, -2.16, 37.18], [-7.73, -3.64, 36.65], [-7.53, -1.21, 36.7], [-10.27, -2.69, 36.16], [-10.42, 1.43, 35.35], [-8.68, -2.13, 35.37], [-9.32, -0.55, 34.58], [-8.57, -3.6, 34.05], [-6.92, -1.77, 34.09], [-9.27, 2.11, 33.54], [-10.21, -4.49, 32.72], [-6.83, -3.24, 32.78], [-5.25, -2.67, 31.94], [-8.02, -4.07, 31.49], [-7.75, -1.57, 31.56], [-10.49, -3.29, 30.72], [-10.61, 0.99, 30.34], [-8.97, -2.21, 30.22], [-9.83, -0.85, 29.41], [-7.52, -2.46, 29.05]], "relaxed_positions_A": [[-1.74, 1.6, 6.86], [-2.7, 3.86, 7.93], [-10.71, -0.63, 7.69], [-9.25, -5.8, 8.69], [-4.78, 3.14, 9.59], [-9.38, -1.4, 10.09], [-1.5, 0.78, 10.73], [-3.1, 2.67, 11.51], [-10.89, -2.33, 12.33], [-3.11, 6.84, 12.92], [-4.67, 2.19, 13.51], [-9.32, -2.83, 14.31], [-7.75, -0.94, 15.08], [-3.11, 1.33, 15.69], [-10.86, -3.31, 16.3], [-3.11, 5.48, 17.08], [-4.67, 0.46, 17.88], [-9.32, -4.19, 18.47], [-7.78, -1.93, 19.06], [-9.32, -0.03, 19.86], [-1.54, 1.85, 20.63], [-3.11, 4.12, 21.24], [-10.86, -0.52, 21.86], [-9.32, -5.55, 22.63], [-4.65, 3.24, 23.42], [-9.28, -1.32, 24.03], [-1.5, 0.71, 24.72], [-2.95, 2.74, 25.26], [-10.57, -2.49, 26.21], [-6.08, 0.61, 26.72], [-4.49, 2.78, 27.36], [-8.45, -3.1, 27.41], [-7.95, 1.6, 6.86], [-5.81, -3.06, 7.93], [-4.5, -0.63, 7.69], [-6.15, 1.11, 8.69], [-7.89, -3.77, 9.59], [-3.17, -1.4, 10.09], [-7.71, 0.78, 10.73], [-6.2, -4.24, 11.51], [-4.67, -2.33, 12.33], [-6.21, -0.07, 12.92], [-7.78, -4.72, 13.51], [-6.21, 4.09, 14.31], [-1.54, -0.94, 15.08], [-9.32, 1.33, 15.69], [-4.65, -3.31, 16.3], [-6.21, -1.43, 17.08], [-10.89, 0.46, 17.88], [-6.21, 2.72, 18.47], [-4.67, 4.98, 19.06], [-3.11, -0.03, 19.86], [-7.75, 1.85, 20.63], [-6.21, -2.79, 21.24], [-4.65, -0.52, 21.86], [-6.21, 1.36, 22.63], [-7.84, -3.61, 23.35], [-3.14, -1.42, 24.02], [-7.83, 1.03, 24.57], [-6.42, -4.06, 25.4], [-5.05, -1.97, 26.05], [-3.1, 6.51, 26.87], [-7.4, -5.35, 27.36], [-6.7, 3.81, 27.66], [-6.88, -0.76, 46.88], [-7.86, 3.07, 46.68], [-4.83, 0.11, 45.75], [-6.3, 3.57, 45.84], [-8.88, 0.63, 45.08], [-5.97, 2.01, 44.7], [-6.46, -0.61, 44.29], [-3.61, 0.87, 44.0], [-7.65, 1.18, 43.21], [-4.22, 2.45, 43.17], [-4.69, -1.64, 42.39], [-5.45, 1.53, 41.92], [-7.23, -0.65, 41.84], [-7.94, 2.49, 41.37], [-4.99, -0.3, 40.56], [-6.35, 3.04, 40.58], [-3.89, -2.29, 39.79], [-6.25, 1.57, 39.25], [-4.6, 3.39, 39.29], [-3.85, 0.34, 38.74], [-7.92, 0.66, 37.97], [-4.5, 1.92, 37.96], [-2.91, 2.47, 37.17], [-5.65, 0.99, 36.63], [-5.45, 3.43, 36.69], [-8.18, 1.94, 36.14], [-5.23, -0.85, 35.34], [-6.59, 2.5, 35.35], [-4.13, -2.83, 34.57], [-6.45, 1.01, 34.08], [-4.85, 2.86, 33.99], [-4.06, -0.21, 33.47], [-8.13, 0.19, 32.83], [-4.72, 1.36, 32.7], [-3.1, 1.9, 31.9], [-5.97, 0.42, 31.53], [-5.56, 2.85, 31.25], [-8.47, 1.38, 30.94], [-5.56, -1.46, 30.02], [-6.87, 1.9, 30.11], [-7.6, 3.44, 29.35], [-6.43, 0.47, 28.97], [-4.81, 3.85, 46.88], [-2.69, 0.76, 46.68], [-2.76, 4.72, 45.75], [-1.12, 1.27, 45.84], [-3.71, -1.67, 45.08], [-0.79, -0.29, 44.7], [-4.39, 4.0, 44.29], [-10.86, -1.44, 44.0], [-2.48, -1.13, 43.21], [-11.47, 0.15, 43.17], [-2.62, 2.97, 42.39], [-3.38, 6.14, 41.92], [-5.16, 3.96, 41.84], [-2.76, 0.18, 41.37], [-2.92, 4.31, 40.56], [-1.17, 0.74, 40.58], [-1.82, 2.32, 39.79], [-1.07, -0.73, 39.25], [-8.74, -5.83, 39.29], [-11.1, -1.96, 38.74], [-2.75, -1.64, 37.97], [-11.75, -0.38, 37.96], [-10.16, 0.17, 37.17], [-3.58, 5.6, 36.63], [-9.59, -5.79, 36.69], [-3.01, -0.36, 36.14], [-3.16, 3.76, 35.34], [-1.42, 0.2, 35.35], [-2.06, 1.78, 34.57], [-4.44, 5.62, 34.04], [-9.0, -6.37, 34.05], [-2.03, 4.38, 33.49], [-6.1, 4.72, 32.65], [-2.72, 5.96, 32.75], [-10.39, -0.4, 32.04], [-3.94, 5.06, 31.52], [-0.37, 0.62, 31.37], [-3.34, -1.01, 30.66], [-3.25, 3.28, 30.13], [-1.71, -0.18, 30.12], [-2.24, 1.36, 29.33], [-3.84, 5.78, 28.88], [-8.95, -5.37, 46.88], [-9.93, -1.54, 46.68], [-6.91, -4.5, 45.75], [-8.37, -1.04, 45.84], [-1.64, 2.94, 45.08], [-8.04, -2.6, 44.7], [-8.53, -5.22, 44.29], [-5.68, -3.74, 44.0], [-9.73, -3.43, 43.21], [-6.3, -2.16, 43.17], [-9.87, 0.67, 42.39], [-7.52, -3.08, 41.92], [-9.3, -5.26, 41.84], [-10.01, -2.12, 41.37], [-7.06, -4.91, 40.56], [-8.42, -1.57, 40.58], [-9.07, 0.02, 39.79], [-8.32, -3.04, 39.25], [-6.67, -1.22, 39.29], [-5.92, -4.27, 38.74], [-10.0, -3.95, 37.97], [-6.57, -2.69, 37.96], [-4.98, -2.13, 37.17], [-7.72, -3.62, 36.63], [-7.52, -1.18, 36.69], [-10.26, -2.66, 36.14], [-10.41, 1.46, 35.34], [-8.66, -2.11, 35.35], [-9.31, -0.53, 34.57], [-8.57, -3.58, 34.04], [-6.91, -1.76, 34.1], [-9.26, 2.14, 33.54], [-10.21, -4.46, 32.7], [-6.83, -3.21, 32.76], [-5.25, -2.64, 31.92], [-8.0, -4.07, 31.47], [-7.78, -1.59, 31.56], [-10.47, -3.28, 30.72], [-10.6, 0.98, 30.32], [-8.9, -2.26, 30.17], [-9.75, -0.85, 29.45], [-7.41, -2.45, 29.03]], "largest_force_eV_per_A": 0.07}, "notes_on_the_results": {"warnings": ["In the slab of YTaO₄, the elements' potentials have shifted from the bulk's by amounts that differ by 0.27 eV, and their mean places its edges.", "YTaO₄'s bare levels, and so the dipole, are those of its partly filled plane, and may be far from a real surface's. So may the line-up, where the crystals hardly bond.", "The joined cell has rearranged, moving an atom of Cu in Cu₂CdSnTe₄ by 1.2 Å and an atom of O in YTaO₄ by 2.2 Å, and another search could end elsewhere.", "Alone, the slab of Cu₂CdSnTe₄ has rearranged, moving an atom of Cu by 1.3 Å. Its bare levels are that slab's, and the work is measured against it."]}, "run_times": ["structure search with the learned potential PET-MAD and D3 (190 atoms): 328 s on 16 vCPUs (Intel Xeon).", "r²SCAN+rVV10 potentials and edges of a bulk crystal in our DFT code, 2 runs (8 to 12 atoms): 4 to 8 s each on 16 vCPUs (AMD EPYC).", "HSE06 band edges of a bulk crystal in our DFT code, 2 runs (8 to 12 atoms): 12 to 22 s each on 16 vCPUs (AMD EPYC, Intel Xeon).", "r²SCAN+rVV10 relaxation of a slab in our DFT code, 5 runs (64 to 190 atoms): 103 to 1,639 s each on 16 vCPUs (Intel Xeon).", "r²SCAN+rVV10 single point of a slab in our DFT code, 5 runs (64 to 190 atoms): 68 to 705 s each on 16 vCPUs (Intel Xeon)."]}